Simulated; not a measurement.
{"series": "Adsorption of the compounds MCl4 on GaN(0001), with three Cl for every four top Ga atoms", "what_changes": "the central atom M", "about": "These values are gathered from the members' own records, and the series may have further members that aren't given here. A pair of members is compared in the methods that have both. The methods disagree on it if two put it in opposite orders, each by more than any stated margin, and it's otherwise too close to tell if one is within that margin. Signs are counted likewise. A percentage is null where the mean size is within the margin. Agreement between methods doesn't show that they're right.", "quantities": [{"quantity": "adsorption energy, in eV", "methods_and_checks": ["Plane-wave PAW DFT, with one adsorbate in a periodic slab's cell. A learned potential proposed the poses, r²SCAN+rVV10 relaxed the best, and the other functionals took its lowest structure, which they relaxed again on metals and left as it was elsewhere, so another form may be lower in them. Each value is for the lowest structure found in which the adsorbate stays whole, counted from the clean slab and the free adsorbate, and is negative for binding. A member that reacted in every start, or in effect in its lowest structure, is missing. Reactions weren't searched for and no barrier was calculated, so a member with no remark on a lower product may be only metastable too. Members can also differ in their cell, as each one's coverage shows, and unlike surfaces in their slab's thickness and in how fully they're ended."], "members": [{"member": "SiCl4", "note": "1.0 per nm²; no bond to the surface, with 3 Ga–Cl bonds of the slab opened; its class is unchecked against measurements", "r²SCAN+rVV10": -0.35, "rev-vdW-DF2": -0.31, "RPBE-D3": -0.31, "HSE06-D3": -0.46, "ωB97M-V": -0.41}, {"member": "TiCl4", "note": "1.0 per nm²; no bond to the surface; its class is unchecked against measurements", "r²SCAN+rVV10": -0.37, "rev-vdW-DF2": -0.32, "RPBE-D3": -0.34, "HSE06-D3": -0.52, "ωB97M-V": -0.43}, {"member": "ZrCl4", "note": "1.0 per nm²; Zr bonded to the surface's Cl at 2.67 Å, with 2 Ga–Cl bonds of the slab opened; its class is unchecked against measurements", "r²SCAN+rVV10": -0.51, "rev-vdW-DF2": -0.22, "RPBE-D3": -0.12, "HSE06-D3": -0.78, "ωB97M-V": -0.66}, {"member": "HfCl4", "note": "1.0 per nm²; Hf bonded to the surface's Cl at 2.64 Å, with 4 Ga–Cl bonds of the slab opened; its class is unchecked against measurements", "r²SCAN+rVV10": -0.47, "rev-vdW-DF2": -0.17, "RPBE-D3": -0.07, "HSE06-D3": -0.73, "ωB97M-V": -0.62}], "agreement": {"margin": 0.05, "all methods": {"on_each_member's_sign": {"agree": 4, "disagree": 0}, "on_each_pair's_order": {"agree": 0, "disagree": 4, "too_close_to_tell": 2}}, "rev-vdW-DF2 against r²SCAN+rVV10": {"on_each_member's_sign": {"agree": 4, "disagree": 0}, "on_each_pair's_order": {"agree": 0, "disagree": 4, "too_close_to_tell": 2}, "mean_difference": 0.17, "mean_absolute_difference_as_percent_of_the_mean_size": 40.0, "mean_absolute_difference_in_changes_between_members_as_percent_of_their_mean_size": 175.9}, "RPBE-D3 against r²SCAN+rVV10": {"on_each_member's_sign": {"agree": 4, "disagree": 0}, "on_each_pair's_order": {"agree": 0, "disagree": 4, "too_close_to_tell": 2}, "mean_difference": 0.215, "mean_absolute_difference_as_percent_of_the_mean_size": 50.6, "mean_absolute_difference_in_changes_between_members_as_percent_of_their_mean_size": 251.7}, "HSE06-D3 against r²SCAN+rVV10": {"on_each_member's_sign": {"agree": 4, "disagree": 0}, "on_each_pair's_order": {"agree": 4, "disagree": 0, "too_close_to_tell": 2}, "mean_difference": -0.198, "mean_absolute_difference_as_percent_of_the_mean_size": 46.5, "mean_absolute_difference_in_changes_between_members_as_percent_of_their_mean_size": 101.7}, "ωB97M-V against r²SCAN+rVV10": {"on_each_member's_sign": {"agree": 4, "disagree": 0}, "on_each_pair's_order": {"agree": 4, "disagree": 0, "too_close_to_tell": 2}, "mean_difference": -0.105, "mean_absolute_difference_as_percent_of_the_mean_size": 24.7, "mean_absolute_difference_in_changes_between_members_as_percent_of_their_mean_size": 62.1}}}]}